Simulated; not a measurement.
{"series": "Ag clusters on bare Si(100), with buckled dimers (p(2×2))", "what_changes": "the number of atoms", "about": "These values are gathered from the members' own records, and the series may have further members that aren't given here. A pair of members is compared in the methods that have both. The methods disagree on it if two put it in opposite orders, each by more than any stated margin, and it's otherwise too close to tell if one is within that margin. Signs are counted likewise. A percentage is null where the mean size is within the margin. Agreement between methods doesn't show that they're right.", "quantities": [{"quantity": "binding of the last atom, against a lone adatom, in eV", "methods_and_checks": ["Slab DFT in our DFT code, on the lowest flat and heaped clusters that a search with learned potentials and DFT found. Each semilocal method relaxed those, and any hybrid's or VASP's values are single points. A positive binding is a gain. One that breaks or much stretches a bond of the slab counts as reacted, and is used only where no other was found, or where most clusters react. A cluster is heaped if an atom sits on top of others, or stands over 1.2 Å above one and clearly further from the slab, so an upright one counts. Any other is called flat, and can be tilted, puckered or even three-dimensional. Either may be a saddle. This method missed our own marks against measurements. In r²SCAN+rVV10, dimers' binding on metals had a median error of 47% (0.09 eV; always guessing the measured median gives 34%), too strong in 6 of 14, with the right sign in 10 of 11 changes over 0.1 eV. Lone atoms' binding, nearly all on metals, had a median error of 26% (0.53 eV; always guessing the measured median gives 15%), too strong in 21 of 26, with the right sign in 48 of 62 changes over 0.1 eV. Whether the flat cluster of six is the lower gave the observed wetting in 50 of 59 pairs, and wrongly said 'wets' in 9 and 'does not wet' in 0, while guessing that metals alone are wetted gets 50. No nitride, silica or passivated face was among these. The search can miss a form's lowest cluster, and the slab, its mesh or a sheet's cell can be too small. A search of twice the effort from another seed, on 25 random pairs whose surface mostly stays intact, ended over 0.1 eV lower for 8 of 129 structures and as much higher for 1 (by at most 1.2 eV, or 11% of that one's binding against free atoms). It found 6 forms that the first hadn't, and missed 3. With a denser mesh (and a metal one layer thicker) or a wider sheet, the binding per atom of 12 clusters of four against free atoms moved by at most 0.09 eV (2%). Heaped less flat moved by at most 0.11 eV (10% of its mean size), but for one case whose new search missed the lowest heap, by 2.0 eV."], "members": [{"member": "2 atoms", "note": "In PBEsol its lone adatom is another, from a wider search. Its own record lists doubts.", "r²SCAN+rVV10": 0.19, "PBEsol": 0.06, "rev-vdW-DF2": 0.17, "HSE06+D3(BJ)": 0.15}, {"member": "3 atoms", "note": "In PBEsol its lone adatom is another, from a wider search. Its own record lists doubts.", "r²SCAN+rVV10": 0.15, "PBEsol": 0.1, "rev-vdW-DF2": 0.07}, {"member": "4 atoms", "note": "In PBEsol its lone adatom is another, from a wider search. Its own record lists doubts.", "r²SCAN+rVV10": 0.13, "PBEsol": 0.62, "rev-vdW-DF2": 0.55}, {"member": "5 atoms", "note": "In PBEsol its lone adatom is another, from a wider search. Its own record lists doubts.", "r²SCAN+rVV10": 0.43, "PBEsol": 0.33, "rev-vdW-DF2": 0.3}, {"member": "6 atoms", "note": "In PBEsol its lone adatom is another, from a wider search. Its own record lists doubts.", "r²SCAN+rVV10": 0.35, "PBEsol": 0.37, "rev-vdW-DF2": 0.29}], "agreement": {"margin": 0.05, "all methods": {"on_each_member's_sign": {"agree": 5, "disagree": 0}, "on_each_pair's_order": {"agree": 4, "disagree": 3, "too_close_to_tell": 3}}, "PBEsol against r²SCAN+rVV10": {"on_each_member's_sign": {"agree": 5, "disagree": 0}, "on_each_pair's_order": {"agree": 4, "disagree": 3, "too_close_to_tell": 3}, "mean_difference": 0.046, "mean_absolute_difference_as_percent_of_the_mean_size": 63.2, "mean_absolute_difference_in_changes_between_members_as_percent_of_their_mean_size": 170.0}, "rev-vdW-DF2 against r²SCAN+rVV10": {"on_each_member's_sign": {"agree": 5, "disagree": 0}, "on_each_pair's_order": {"agree": 4, "disagree": 3, "too_close_to_tell": 3}, "mean_difference": 0.026, "mean_absolute_difference_as_percent_of_the_mean_size": 56.8, "mean_absolute_difference_in_changes_between_members_as_percent_of_their_mean_size": 145.0}}}, {"quantity": "energy per atom over the bulk metal, in eV", "methods_and_checks": ["Slab DFT in our DFT code, on the lowest flat and heaped clusters that a search with learned potentials and DFT found. Each semilocal method relaxed those, and any hybrid's or VASP's values are single points. A positive binding is a gain. One that breaks or much stretches a bond of the slab counts as reacted, and is used only where no other was found, or where most clusters react. A cluster is heaped if an atom sits on top of others, or stands over 1.2 Å above one and clearly further from the slab, so an upright one counts. Any other is called flat, and can be tilted, puckered or even three-dimensional. Either may be a saddle. This method missed our own marks against measurements. In r²SCAN+rVV10, dimers' binding on metals had a median error of 47% (0.09 eV; always guessing the measured median gives 34%), too strong in 6 of 14, with the right sign in 10 of 11 changes over 0.1 eV. Lone atoms' binding, nearly all on metals, had a median error of 26% (0.53 eV; always guessing the measured median gives 15%), too strong in 21 of 26, with the right sign in 48 of 62 changes over 0.1 eV. Whether the flat cluster of six is the lower gave the observed wetting in 50 of 59 pairs, and wrongly said 'wets' in 9 and 'does not wet' in 0, while guessing that metals alone are wetted gets 50. No nitride, silica or passivated face was among these. The search can miss a form's lowest cluster, and the slab, its mesh or a sheet's cell can be too small. A search of twice the effort from another seed, on 25 random pairs whose surface mostly stays intact, ended over 0.1 eV lower for 8 of 129 structures and as much higher for 1 (by at most 1.2 eV, or 11% of that one's binding against free atoms). It found 6 forms that the first hadn't, and missed 3. With a denser mesh (and a metal one layer thicker) or a wider sheet, the binding per atom of 12 clusters of four against free atoms moved by at most 0.09 eV (2%). Heaped less flat moved by at most 0.11 eV (10% of its mean size), but for one case whose new search missed the lowest heap, by 2.0 eV."], "members": [{"member": "2 atoms", "note": "In PBEsol its lone adatom is another, from a wider search. Its own record lists doubts.", "r²SCAN+rVV10": 0.29, "PBEsol": 0.38, "rev-vdW-DF2": 0.29}, {"member": "3 atoms", "note": "In PBEsol its lone adatom is another, from a wider search. Its own record lists doubts.", "r²SCAN+rVV10": 0.27, "PBEsol": 0.36, "rev-vdW-DF2": 0.29}, {"member": "4 atoms", "note": "In PBEsol its lone adatom is another, from a wider search. Its own record lists doubts.", "r²SCAN+rVV10": 0.27, "PBEsol": 0.22, "rev-vdW-DF2": 0.18}, {"member": "5 atoms", "note": "In PBEsol its lone adatom is another, from a wider search. Its own record lists doubts.", "r²SCAN+rVV10": 0.21, "PBEsol": 0.19, "rev-vdW-DF2": 0.16}, {"member": "6 atoms", "note": "In PBEsol its lone adatom is another, from a wider search. Its own record lists doubts.", "r²SCAN+rVV10": 0.18, "PBEsol": 0.17, "rev-vdW-DF2": 0.14}], "agreement": {"margin": 0.04, "all methods": {"on_each_member's_sign": {"agree": 5, "disagree": 0}, "on_each_pair's_order": {"agree": 4, "disagree": 0, "too_close_to_tell": 6}}, "PBEsol against r²SCAN+rVV10": {"on_each_member's_sign": {"agree": 5, "disagree": 0}, "on_each_pair's_order": {"agree": 5, "disagree": 0, "too_close_to_tell": 5}, "mean_difference": 0.02, "mean_absolute_difference_as_percent_of_the_mean_size": 21.3, "mean_absolute_difference_in_changes_between_members_as_percent_of_their_mean_size": 139.3}, "rev-vdW-DF2 against r²SCAN+rVV10": {"on_each_member's_sign": {"agree": 5, "disagree": 0}, "on_each_pair's_order": {"agree": 4, "disagree": 0, "too_close_to_tell": 6}, "mean_difference": -0.032, "mean_absolute_difference_as_percent_of_the_mean_size": 16.4, "mean_absolute_difference_in_changes_between_members_as_percent_of_their_mean_size": 96.4}}}, {"quantity": "heaped less flat, for the whole cluster (positive if flat is lower), in eV", "methods_and_checks": ["Slab DFT in our DFT code, on the lowest flat and heaped clusters that a search with learned potentials and DFT found. Each semilocal method relaxed those, and any hybrid's or VASP's values are single points. A positive binding is a gain. One that breaks or much stretches a bond of the slab counts as reacted, and is used only where no other was found, or where most clusters react. A cluster is heaped if an atom sits on top of others, or stands over 1.2 Å above one and clearly further from the slab, so an upright one counts. Any other is called flat, and can be tilted, puckered or even three-dimensional. Either may be a saddle. This method missed our own marks against measurements. In r²SCAN+rVV10, dimers' binding on metals had a median error of 47% (0.09 eV; always guessing the measured median gives 34%), too strong in 6 of 14, with the right sign in 10 of 11 changes over 0.1 eV. Lone atoms' binding, nearly all on metals, had a median error of 26% (0.53 eV; always guessing the measured median gives 15%), too strong in 21 of 26, with the right sign in 48 of 62 changes over 0.1 eV. Whether the flat cluster of six is the lower gave the observed wetting in 50 of 59 pairs, and wrongly said 'wets' in 9 and 'does not wet' in 0, while guessing that metals alone are wetted gets 50. No nitride, silica or passivated face was among these. The search can miss a form's lowest cluster, and the slab, its mesh or a sheet's cell can be too small. A search of twice the effort from another seed, on 25 random pairs whose surface mostly stays intact, ended over 0.1 eV lower for 8 of 129 structures and as much higher for 1 (by at most 1.2 eV, or 11% of that one's binding against free atoms). It found 6 forms that the first hadn't, and missed 3. With a denser mesh (and a metal one layer thicker) or a wider sheet, the binding per atom of 12 clusters of four against free atoms moved by at most 0.09 eV (2%). Heaped less flat moved by at most 0.11 eV (10% of its mean size), but for one case whose new search missed the lowest heap, by 2.0 eV."], "members": [{"member": "3 atoms", "note": "In PBEsol its lone adatom is another, from a wider search. Its own record lists doubts.", "r²SCAN+rVV10": 1.67, "PBEsol": 1.27, "rev-vdW-DF2": 1.11}, {"member": "4 atoms", "note": "In PBEsol its lone adatom is another, from a wider search. Its own record lists doubts.", "r²SCAN+rVV10": 0.91, "PBEsol": 1.08, "rev-vdW-DF2": 1.0, "HSE06+D3(BJ)": 0.92}, {"member": "5 atoms", "note": "In PBEsol its lone adatom is another, from a wider search. Its own record lists doubts.", "r²SCAN+rVV10": 1.14, "PBEsol": 0.89, "rev-vdW-DF2": 0.9}, {"member": "6 atoms", "note": "In PBEsol its lone adatom is another, from a wider search. Its own record lists doubts.", "r²SCAN+rVV10": 0.88, "PBEsol": 0.56, "rev-vdW-DF2": 0.7, "HSE06+D3(BJ)": 0.99}], "agreement": {"margin": 0.05, "all methods": {"on_each_member's_sign": {"agree": 4, "disagree": 0}, "on_each_pair's_order": {"agree": 4, "disagree": 2}}, "PBEsol against r²SCAN+rVV10": {"on_each_member's_sign": {"agree": 4, "disagree": 0}, "on_each_pair's_order": {"agree": 4, "disagree": 1, "too_close_to_tell": 1}, "mean_difference": -0.2, "mean_absolute_difference_as_percent_of_the_mean_size": 24.8, "mean_absolute_difference_in_changes_between_members_as_percent_of_their_mean_size": 68.5}, "rev-vdW-DF2 against r²SCAN+rVV10": {"on_each_member's_sign": {"agree": 4, "disagree": 0}, "on_each_pair's_order": {"agree": 4, "disagree": 1, "too_close_to_tell": 1}, "mean_difference": -0.222, "mean_absolute_difference_as_percent_of_the_mean_size": 23.3, "mean_absolute_difference_in_changes_between_members_as_percent_of_their_mean_size": 77.3}, "HSE06+D3(BJ) against r²SCAN+rVV10": {"on_each_member's_sign": {"agree": 2, "disagree": 0}, "on_each_pair's_order": {"agree": 0, "disagree": 0, "too_close_to_tell": 1}, "mean_difference": 0.06, "mean_absolute_difference_as_percent_of_the_mean_size": 6.7, "mean_absolute_difference_in_changes_between_members_as_percent_of_their_mean_size": null}}}]}